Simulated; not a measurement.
{"formula": "Cm2SBr4", "space_group": "C2/c", "property": "effective masses", "method": {"name": "r²SCAN+rVV10 without spin–orbit coupling or phonons, as the bare bands' conductivity masses, averaged over each edge's carriers at 300 K", "program": "The DFT code and BoltzTraP2 26.3.1", "known_error": "We have no test on magnets or on bands as narrow as its electrons', whose masses depend strongly on the functional, and whose real carriers often hop as small polarons."}, "notes": ["A carrier's mass is the harmonic mean over directions.", "The distance to the next band is the least at one k-point, among the states within 0.1 eV of the edge.", "The moments are held in their order, which a real crystal may have lost at 300 K. Another order, even of nearly the same energy, can halve or double a heavy mass.", "Values are capped at 50 mₑ. A heavier mass is only rough, and the interpolation's noise can make it far too light.", "In reality an actinide's 5f bands are much changed by spin–orbit coupling and by correlation, which are left out, so the figures for any edge that is made of them are only a rough guide.", "The remaining notes are on the crystal's structure and ground state.", "Nearly all the compounds of Cm from which the hull is built are copies of like elements' compounds, so a missing competing phase is likelier than usual.", "The gap of a halide in r²SCAN+rVV10 is typically 25 to 35% too narrow, by our tests.", "With spin–orbit coupling a gap in r²SCAN+rVV10 is usually too narrow, so it needn't be nearer the real one than the gap without.", "r²SCAN+rVV10 can choose the wrong magnetic order, or give one to a crystal that really has none."], "caution": "Some of these results are doubtful; see the notes after them.", "values": {"electron_mass_mₑ": "over 50", "electron_masses_by_direction_mₑ": {"along b": 45, "at 21° from the normal to the ab plane": "over 50", "at 2° from [10−1]": "over 50"}, "electron_density_of_states_mass_mₑ": 31, "effective_density_of_conduction_states_at_300_K_per_cm3": 4.4e+21, "distance_to_the_next_conduction_band_of_its_spin_eV": 0.0, "hole_mass_mₑ": 1.3, "hole_masses_by_direction_mₑ": {"at 8° from the normal to the bc plane": 0.51, "at 8° from c": 3.6, "along b": 6.9}, "hole_density_of_states_mass_mₑ": 2.1, "effective_density_of_valence_states_at_300_K_per_cm3": 7.8e+19, "distance_to_the_next_valence_band_of_its_spin_eV": 0.09}, "structure": {"cell": {"a": 15.872, "b": 6.689, "c": 7.231, "beta": 98.12}, "sites": [["Cm", "8f", 0.1018, 0.1982, 0.0722], ["S", "4e", 0, 0.9392, 0.25], ["Br", "8f", 0.0897, 0.3879, 0.4322], ["Br", "8f", 0.2184, 0.0857, 0.8118]], "relaxed_in": "r²SCAN+rVV10", "starting_structure": "a guess, made by putting other elements into another crystal's structure, with its cell estimated from like compounds, by learned potentials and a fit to DFT's volumes"}, "ground_state": {"method": "r²SCAN+rVV10", "program": "dft", "energy_above_hull_meV_per_atom": 7, "magnetic_order": "antiferromagnetic"}, "notes_on_the_results": {"notes": ["Electrons: 44.9 mₑ along b, 74 at 21° from the normal to the ab plane and 130 at 2° from [10−1], with a harmonic mean of 69. Their density-of-states mass, with all bands and valleys, is 31.4 mₑ. At the edge's own wavevector, the next band of its spin lies 0.02 eV higher. Among the states within 0.1 eV of the edge, that vertical distance falls to zero.", "The magnetic cell is twice as large as the crystal's primitive cell. That folds the bands, so the next band can be the same one, brought from another wavevector.", "A check of the slopes at some points suggests that the interpolation makes the electrons about 9% too heavy.", "The remaining notes are on the crystal's structure and ground state.", "The ground state's band edges weren't searched for again with spin–orbit coupling, so its gap with that may be too wide."]}, "run_times": {"this_property": ["r²SCAN+rVV10 single point with band energies, 9 runs (28 atoms, 60 k-points, spin-polarised): from 2.4 min (bands at 14 k-points) to 46 min (bands at 160 k-points) on 16 vCPUs (Intel Xeon), summing to 2.0 h.", "BoltzTraP2, band interpolation and Boltzmann transport (28 atoms, 72 bands, 440 irreducible k-points): 33 s on 4 vCPUs (AMD EPYC).", "Together these used 33 vCPU-hours."]}}